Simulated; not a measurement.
{"material": "P6₃22 CaTa₄O₁₁(10-12) on Pnnm OsAs₂(001)", "family": "junctions of semiconductors and insulators", "design": {"substrate": "OsAs2", "film": "CaTa4O11", "fit": 1}, "method": "One abrupt interface between two stoichiometric slabs in vacuum, at 0 K, with the film strained to the substrate. Indices are on the axes of each space group's standard setting. Each crystal was relaxed beforehand in r²SCAN+rVV10 in VASP. The learned potential PET-MAD ranked its faces and endings, and with D3 chose the arrangement, and but for magnetic metals and some other magnets set the film's thinning and inner displacements and each slab's far face, which DFT holds as they are. r²SCAN+rVV10 in our DFT code (PAW, 480 eV, dipole correction) relaxed up to 6 Å on each side of the interface, and the same atoms of each slab alone, for up to three pairs of endings. The values are those of the pair with the highest work of separation less the cost of its two cuts, which is the potential's less what the bare slabs gain in DFT. Band edges are those of the unstrained bulk crystals in HSE06, plus any spin–orbit shift from r²SCAN in VASP, lined up by the atoms' potentials in each slab's middle, and followed to the interface along any field there.", "check_against_measurements": {"summary": "The valence offsets were compared with published measurements on 103 pairs, whatever face was measured, and the conduction offsets on 40, many of them derived from measured gaps. They were 0.91 and 0.93 eV off (root mean square). Half of the valence offsets were within 0.38 eV, but 19 missed by over 1 eV, and the worst by 3.9 eV. Sorted afterwards, those with a face that is said to be made neutral by a partly filled plane, or with a warning of a field, did no better than predicting no change, and those with a gap of over 6 eV were about 1.2 eV off. The work and the dipole are unchecked. About a fifth of the library was added after this comparison: most of its magnets, ordered alloys and semimetals, every crystal of over 24 atoms, and those with Pr, Nd or a noble gas.", "properties": {"valence offset": {"bar": "missed, with a mean error in a change of 0.92 eV, against a bar of 0.35 and 1.76 for predicting no change", "least_change_taken_as_resolved": "0.95 eV"}, "conduction offset": {"bar": "missed, with a mean error in a change of 0.70 eV, against a bar of 0.35 and 1.42 for predicting no change", "least_change_taken_as_resolved": "0.95 eV"}}}, "warnings": ["Only those faces of CaTa₄O₁₁ that have small cells were tried, so it may have one of lower energy.", "Nothing tests how far the two crystals would react in time, or whether this interface could be grown. Other faces, endings or oxygen contents can give very different values."], "caution": "Some of these results are doubtful; see the notes after them.", "substrate": {"formula": "OsAs2", "space_group": "Pnnm", "lattice_lengths_A": [5.411, 6.197, 3.027], "face": "(001)", "cells_in_the_ending": 1, "outer_planes_before_relaxing": "OsAs₂, OsAs₂ at 1.5 Å", "on_the_relaxed_bare_face": "each element's outermost atom lies at a depth of 0.0 Å for As and 0.1 Å for Os", "hse06_gap_eV": 1.25, "r2scan_rvv10_gap_without_spin_orbit_coupling_eV": 0.81, "spin_orbit_coupling_included": true, "bare_ionisation_energy_eV": 5.33, "bare_electron_affinity_eV": 4.08}, "film": {"formula": "CaTa4O11", "space_group": "P6_322", "lattice_lengths_A": [6.202, 6.202, 12.276], "face": "(10-12)", "cells_in_the_ending": 1, "outer_planes_before_relaxing": "Ta₂O₂, O₆ at 0.6 Å, CaTaO at 1.0 Å, Ta₂O₃ at 1.6 Å", "on_the_relaxed_bare_face": "each element's outermost atom lies at a depth of 0.0 Å for O, 0.8 Å for Ta and 1.2 Å for Ca", "note": "The lattice lengths are the unstrained crystal's, and the bare levels the strained film's.", "hse06_gap_eV": 4.95, "r2scan_rvv10_gap_without_spin_orbit_coupling_eV": 4.12, "spin_orbit_coupling_included": true, "bare_ionisation_energy_eV": 7.98, "bare_electron_affinity_eV": 3.03}, "fit": "1 cell of CaTa₄O₁₁(10-12) on 3 of OsAs₂(001), with [1-210] along [010], in 100.6 Å² and 295 atoms; the film is strained by −0.1% and −0.5% in the plane and +0.4% along its normal", "values": {"valence_offset_eV": -3.1, "conduction_offset_eV": 0.6, "work_of_separation_J_per_m2": 1.31, "shortest_distance_across_A": 1.85, "interface_dipole_eV": -0.45, "alignment": "straddling (type I), with the lower conduction edge in OsAs₂ and the higher valence edge in OsAs₂"}, "standard_errors": {}, "definitions": {"valence_offset_eV": "The film's valence edge less the substrate's.", "conduction_offset_eV": "The film's conduction edge less the substrate's.", "work_of_separation_J_per_m2": "The energy to part the interface into two relaxed slabs, with the film still strained.", "shortest_distance_across_A": "The shortest distance between an atom of the substrate and one of the film.", "interface_dipole_eV": "How far joining raises the film's levels against the substrate's, from where a common vacuum level puts them."}, "search": ["the learned potential PET-MAD, with D3's dispersion, relaxed 32 placings, and has a work of separation of 1.31 J/m² for this one", "OsAs₂ ends, before relaxing and in one cell of its face, in OsAs₂, OsAs₂ at 1.5 Å", "CaTa₄O₁₁ ends, before relaxing and in one cell of its face, in Ta₂O₂, O₆ at 0.6 Å, CaTaO at 1.0 Å, Ta₂O₃ at 1.6 Å", "CaTa₄O₁₁ is chiral, and the search may have laid it in either hand"], "other_endings": [], "bonding": "shortest distance across 1.85 Å (O–As, the film's atom first); contacts within 1.17 times their covalent radii and 0.7 Å of both atoms' shortest: O–As 1.0 per nm² at 1.85 Å, O–Os 5.0 per nm² at 2.03–2.36 Å, Ta–As 3.0 per nm² at 2.49–3.01 Å, Ca–As 1.0 per nm² at 2.96 Å", "structure": {"cell_A": [[0.0, 6.197, 0.0], [-16.233, 0.0, 0.0], [0.0, 0.0, 56.0]], "symbols": "Os As As Os As As Os As As Os As As Os As As Os As As Os As As Os As As Os As As Os As As Os As As Os As As Os As As Os As As Os As As Os As As Os As As Os As As Os As As Os As As Os As As Os As As Os As As Os As As Os As As Os As As Os As As Os As As Os As As Os As As Os As As Os As As Os As As Os As As Os As As Os As As Os As As Os As As Os As As Os As As Os As As Os As As Os As As Os As As Os As As O O Ta Ta O O O O O O Ca Ta O O Ta Ta O O O O Ca Ta O O O O O O Ta Ta O O O O Ta Ta O O O O O O Ca Ta O O Ta Ta O O O O Ca Ta O O O O O O Ta Ta O O O O Ta Ta O O O O O O Ca Ta O O Ta Ta O O O O Ca Ta O O O O O O Ta Ta O O O O Ta Ta O O O O O O Ca Ta O O Ta Ta O O O O Ca Ta O O O O O O Ta Ta O O O O Ta Ta O O O O O O Ca Ta O O Ta Ta O O O O Ca Ta O O O O O O Ta Ta O O", "substrate_atoms": 135, "positions_from_the_learned_potential_A": [[-10.82, 0.0, 7.06], [-6.31, 4.0, 6.92], [-9.92, 2.19, 6.9], [-8.12, 3.1, 8.42], [-9.03, 5.36, 8.36], [-7.2, 0.84, 8.36], [-10.82, 0.0, 9.94], [-6.33, 3.93, 9.93], [-9.9, 2.27, 9.93], [-8.12, 3.1, 11.44], [-9.05, 5.37, 11.44], [-7.18, 0.83, 11.45], [-10.82, 0.0, 12.97], [-6.33, 3.93, 12.97], [-9.9, 2.27, 12.97], [-8.12, 3.1, 14.49], [-9.04, 5.37, 14.49], [-7.19, 0.83, 14.49], [-10.82, 0.0, 16.0], [-6.33, 3.93, 16.0], [-9.9, 2.27, 16.0], [-8.12, 3.1, 17.51], [-9.04, 5.37, 17.51], [-7.19, 0.83, 17.51], [-10.82, 0.0, 19.03], [-6.33, 3.93, 19.03], [-9.9, 2.27, 19.03], [-8.12, 3.1, 20.54], [-9.04, 5.37, 20.54], [-7.19, 0.83, 20.54], [-10.82, 0.0, 22.06], [-6.33, 3.93, 22.06], [-9.9, 2.27, 22.06], [-8.12, 3.1, 23.57], [-9.05, 5.37, 23.58], [-7.18, 0.83, 23.57], [-10.83, 6.19, 25.08], [-6.31, 3.93, 25.07], [-9.92, 2.27, 25.05], [-8.09, 3.11, 26.52], [-9.04, 5.38, 26.63], [-7.17, 0.85, 26.58], [-10.72, 6.19, 28.08], [-6.37, 3.91, 28.08], [-9.9, 2.28, 27.95], [-5.41, 0.0, 7.06], [-0.9, 4.0, 6.92], [-4.5, 2.19, 6.9], [-2.71, 3.1, 8.42], [-3.62, 5.36, 8.36], [-1.79, 0.84, 8.36], [-5.41, 0.0, 9.94], [-0.92, 3.93, 9.93], [-4.49, 2.27, 9.93], [-2.71, 3.1, 11.44], [-3.64, 5.37, 11.44], [-1.77, 0.83, 11.45], [-5.41, 0.0, 12.97], [-0.92, 3.93, 12.97], [-4.49, 2.27, 12.97], [-2.71, 3.1, 14.49], [-3.63, 5.37, 14.49], [-1.78, 0.83, 14.49], [-5.41, 0.0, 16.0], [-0.92, 3.93, 16.0], [-4.49, 2.27, 16.0], [-2.71, 3.1, 17.51], [-3.63, 5.37, 17.51], [-1.78, 0.83, 17.51], [-5.41, 0.0, 19.03], [-0.92, 3.93, 19.03], [-4.49, 2.27, 19.03], [-2.71, 3.1, 20.54], [-3.63, 5.37, 20.54], [-1.78, 0.83, 20.54], [-5.41, 0.0, 22.06], [-0.92, 3.93, 22.06], [-4.49, 2.27, 22.06], [-2.7, 3.1, 23.59], [-3.63, 5.37, 23.59], [-1.76, 0.83, 23.59], [-5.4, 6.19, 25.09], [-0.93, 3.92, 25.11], [-4.49, 2.26, 25.08], [-2.75, 3.06, 26.62], [-3.69, 5.38, 26.76], [-1.78, 0.81, 26.66], [-5.5, 6.2, 28.12], [-0.86, 3.87, 28.0], [-4.55, 2.27, 28.1], [-16.23, 0.0, 7.06], [-11.72, 4.0, 6.92], [-15.33, 2.19, 6.9], [-13.53, 3.1, 8.42], [-14.44, 5.36, 8.36], [-12.61, 0.84, 8.36], [-0.0, 0.0, 9.94], [-11.74, 3.93, 9.93], [-15.31, 2.27, 9.93], [-13.53, 3.1, 11.44], [-14.46, 5.37, 11.44], [-12.59, 0.83, 11.45], [0.0, 0.0, 12.97], [-11.75, 3.93, 12.97], [-15.31, 2.27, 12.97], [-13.53, 3.1, 14.49], [-14.45, 5.37, 14.49], [-12.6, 0.83, 14.49], [0.0, 0.0, 16.0], [-11.75, 3.93, 16.0], [-15.31, 2.27, 16.0], [-13.53, 3.1, 17.51], [-14.45, 5.37, 17.51], [-12.6, 0.83, 17.51], [0.0, 0.0, 19.03], [-11.75, 3.93, 19.03], [-15.31, 2.27, 19.03], [-13.53, 3.1, 20.54], [-14.45, 5.37, 20.54], [-12.6, 0.83, 20.54], [0.0, 0.0, 22.06], [-11.75, 3.93, 22.06], [-15.31, 2.27, 22.06], [-13.54, 3.1, 23.58], [-14.47, 5.37, 23.61], [-12.6, 0.82, 23.59], [-0.0, 6.2, 25.14], [-11.77, 3.94, 25.1], [-15.3, 2.26, 25.13], [-13.53, 3.1, 26.59], [-14.49, 5.4, 26.78], [-12.55, 0.83, 26.73], [-0.09, 6.19, 28.2], [-11.78, 3.96, 28.11], [-15.25, 2.24, 28.2], [-1.12, 0.65, 49.1], [-7.19, 4.21, 48.95], [-1.89, 2.17, 48.42], [-10.13, 1.19, 48.45], [-12.37, 4.91, 48.66], [-9.49, 2.84, 48.97], [-15.13, 5.69, 48.62], [-4.33, 5.24, 48.55], [-9.46, 5.72, 48.96], [-1.3, 3.93, 48.89], [-5.44, 3.29, 47.99], [-13.43, 0.01, 48.01], [-11.98, 1.42, 48.3], [-3.68, 1.83, 48.16], [-0.64, 5.35, 47.75], [-8.6, 4.3, 47.88], [-1.23, 2.17, 46.77], [-9.41, 1.19, 46.83], [-14.28, 1.85, 47.31], [-5.92, 1.12, 47.06], [-12.31, 3.39, 46.82], [-4.27, 0.01, 47.05], [-15.95, 4.1, 46.54], [-7.81, 5.53, 46.49], [-13.33, 5.47, 46.3], [-2.28, 5.77, 46.81], [-7.48, 3.13, 46.58], [-5.16, 4.71, 46.2], [-7.56, 1.24, 45.95], [-15.6, 2.17, 45.98], [-10.06, 3.84, 46.16], [-16.04, 0.22, 46.11], [-14.27, 3.34, 45.08], [-4.09, 0.75, 44.98], [-14.77, 5.3, 44.91], [-6.62, 4.38, 44.94], [-8.83, 1.77, 44.55], [-6.81, 0.18, 44.5], [-11.83, 2.71, 44.55], [-0.55, 2.25, 44.39], [-6.21, 2.52, 44.54], [-14.38, 1.0, 44.51], [-1.97, 0.28, 44.19], [-9.96, 3.34, 44.26], [-8.28, 4.34, 43.98], [-16.21, 4.92, 43.75], [-13.43, 2.44, 43.48], [-5.32, 1.09, 43.48], [-13.45, 4.89, 43.47], [-5.31, 4.83, 43.49], [-10.66, 4.89, 43.19], [-2.37, 4.32, 42.99], [-8.79, 0.21, 42.8], [-0.67, 3.32, 42.8], [-12.56, 0.98, 42.47], [-4.47, 2.56, 42.47], [-9.99, 2.3, 42.44], [-15.06, 2.73, 42.44], [-3.83, 0.22, 42.41], [-1.69, 1.73, 42.22], [-4.06, 4.43, 42.02], [-12.18, 5.3, 42.02], [-6.56, 0.8, 41.99], [-12.58, 3.32, 41.85], [-10.77, 0.22, 41.05], [-0.54, 3.88, 40.9], [-11.18, 2.2, 40.89], [-3.06, 1.33, 40.88], [-5.43, 4.82, 40.68], [-3.29, 3.31, 40.5], [-8.29, 5.84, 40.47], [-13.34, 5.41, 40.45], [-2.67, 5.64, 40.43], [-10.76, 4.07, 40.43], [-14.56, 3.32, 40.1], [-6.44, 0.22, 40.09], [-4.76, 1.24, 39.92], [-12.69, 1.82, 39.69], [-9.91, 5.54, 39.42], [-1.8, 4.19, 39.42], [-9.93, 1.79, 39.41], [-1.79, 1.73, 39.43], [-7.14, 1.8, 39.13], [-15.08, 1.22, 38.93], [-5.27, 3.31, 38.74], [-13.39, 0.23, 38.74], [-9.04, 4.08, 38.42], [-0.95, 5.65, 38.41], [-6.47, 5.4, 38.39], [-11.54, 5.83, 38.38], [-0.31, 3.32, 38.35], [-14.41, 4.83, 38.17], [-0.54, 1.33, 37.96], [-8.66, 2.2, 37.96], [-3.04, 3.89, 37.93], [-9.06, 0.22, 37.79], [-7.25, 3.32, 36.99], [-13.26, 0.79, 36.84], [-7.66, 5.3, 36.83], [-15.77, 4.42, 36.83], [-1.91, 1.72, 36.62], [-16.0, 0.22, 36.44], [-4.77, 2.74, 36.41], [-9.82, 2.31, 36.39], [-15.38, 2.55, 36.37], [-7.24, 0.97, 36.37], [-11.04, 0.22, 36.04], [-2.92, 3.31, 36.03], [-1.24, 4.34, 35.86], [-9.17, 4.92, 35.63], [-6.39, 2.44, 35.36], [-14.52, 1.09, 35.36], [-6.41, 4.89, 35.35], [-14.5, 4.83, 35.37], [-3.62, 4.89, 35.08], [-11.59, 4.33, 34.95], [-1.65, 0.22, 34.69], [-9.89, 3.33, 34.75], [-5.55, 0.97, 34.32], [-13.67, 2.57, 34.37], [-2.92, 2.29, 34.29], [-8.05, 2.72, 34.38], [-13.02, 0.21, 34.24], [-10.89, 1.74, 34.1], [-13.23, 4.39, 33.95], [-5.1, 5.3, 33.9], [-15.75, 0.8, 33.87], [-5.55, 3.32, 33.73], [-3.87, 0.26, 32.76], [-9.74, 4.02, 32.91], [-4.08, 2.3, 32.77], [-12.2, 1.28, 32.73], [-14.61, 4.86, 32.55], [-12.38, 3.34, 32.4], [-1.27, 5.93, 32.24], [-6.38, 5.3, 32.28], [-11.7, 5.71, 32.2], [-3.74, 4.16, 32.35], [-7.59, 3.33, 32.24], [-15.58, 0.2, 31.9], [-13.92, 1.28, 31.79], [-5.66, 2.09, 31.46], [-2.84, 5.64, 31.13], [-10.8, 4.1, 31.28], [-2.96, 1.8, 31.22], [-10.91, 1.84, 31.27], [-0.1, 2.1, 31.2], [-8.11, 1.08, 31.72], [-14.29, 3.4, 30.81], [-6.34, 0.45, 30.94], [-2.19, 4.07, 30.37], [-10.23, 5.71, 30.07], [-15.56, 5.74, 30.13], [-4.66, 5.89, 30.15], [-9.14, 3.33, 30.51], [-7.44, 0.55, 29.41], [-9.36, 1.28, 30.24], [-1.49, 2.26, 30.0], [-12.19, 3.78, 29.88], [-1.85, 0.39, 29.57]], "relaxed_positions_A": [[-10.82, 0.0, 7.06], [-6.31, 4.0, 6.92], [-9.92, 2.19, 6.9], [-8.12, 3.1, 8.42], [-9.03, 5.36, 8.36], [-7.2, 0.84, 8.36], [-10.82, 0.0, 9.94], [-6.33, 3.93, 9.93], [-9.9, 2.27, 9.93], [-8.12, 3.1, 11.44], [-9.05, 5.37, 11.44], [-7.18, 0.83, 11.45], [-10.82, 0.0, 12.97], [-6.33, 3.93, 12.97], [-9.9, 2.27, 12.97], [-8.12, 3.1, 14.49], [-9.04, 5.37, 14.49], [-7.19, 0.83, 14.49], [-10.82, 0.0, 16.0], [-6.33, 3.93, 16.0], [-9.9, 2.27, 16.0], [-8.12, 3.1, 17.51], [-9.04, 5.37, 17.51], [-7.19, 0.83, 17.51], [-10.82, 0.0, 19.03], [-6.33, 3.93, 19.03], [-9.9, 2.27, 19.03], [-8.12, 3.1, 20.54], [-9.04, 5.37, 20.54], [-7.19, 0.83, 20.54], [-10.82, 0.0, 22.06], [-6.33, 3.93, 22.06], [-9.9, 2.27, 22.06], [-8.1, 3.1, 23.56], [-9.04, 5.37, 23.56], [-7.19, 0.82, 23.56], [-10.83, 6.19, 25.05], [-6.3, 3.92, 25.03], [-9.91, 2.27, 25.03], [-8.1, 3.09, 26.51], [-9.04, 5.37, 26.58], [-7.18, 0.84, 26.55], [-10.73, 6.14, 28.07], [-6.34, 3.89, 27.99], [-9.88, 2.27, 27.98], [-5.41, 0.0, 7.06], [-0.9, 4.0, 6.92], [-4.5, 2.19, 6.9], [-2.71, 3.1, 8.42], [-3.62, 5.36, 8.36], [-1.79, 0.84, 8.36], [-5.41, 0.0, 9.94], [-0.92, 3.93, 9.93], [-4.49, 2.27, 9.93], [-2.71, 3.1, 11.44], [-3.64, 5.37, 11.44], [-1.77, 0.83, 11.45], [-5.41, 0.0, 12.97], [-0.92, 3.93, 12.97], [-4.49, 2.27, 12.97], [-2.71, 3.1, 14.49], [-3.63, 5.37, 14.49], [-1.78, 0.83, 14.49], [-5.41, 0.0, 16.0], [-0.92, 3.93, 16.0], [-4.49, 2.27, 16.0], [-2.71, 3.1, 17.51], [-3.63, 5.37, 17.51], [-1.78, 0.83, 17.51], [-5.41, 0.0, 19.03], [-0.92, 3.93, 19.03], [-4.49, 2.27, 19.03], [-2.71, 3.1, 20.54], [-3.63, 5.37, 20.54], [-1.78, 0.83, 20.54], [-5.41, 0.0, 22.06], [-0.92, 3.93, 22.06], [-4.49, 2.27, 22.06], [-2.69, 3.1, 23.59], [-3.61, 5.37, 23.58], [-1.77, 0.83, 23.58], [-5.39, 6.18, 25.08], [-0.92, 3.92, 25.08], [-4.47, 2.25, 25.08], [-2.75, 3.05, 26.63], [-3.68, 5.36, 26.72], [-1.81, 0.79, 26.62], [-5.52, 6.17, 28.06], [-0.82, 3.88, 27.91], [-4.5, 2.25, 28.16], [-16.23, 0.0, 7.06], [-11.72, 4.0, 6.92], [-15.33, 2.19, 6.9], [-13.53, 3.1, 8.42], [-14.44, 5.36, 8.36], [-12.61, 0.84, 8.36], [-0.0, 0.0, 9.94], [-11.74, 3.93, 9.93], [-15.31, 2.27, 9.93], [-13.53, 3.1, 11.44], [-14.46, 5.37, 11.44], [-12.59, 0.83, 11.45], [0.0, 0.0, 12.97], [-11.75, 3.93, 12.97], [-15.31, 2.27, 12.97], [-13.53, 3.1, 14.49], [-14.45, 5.37, 14.49], [-12.6, 0.83, 14.49], [0.0, 0.0, 16.0], [-11.75, 3.93, 16.0], [-15.31, 2.27, 16.0], [-13.53, 3.1, 17.51], [-14.45, 5.37, 17.51], [-12.6, 0.83, 17.51], [0.0, 0.0, 19.03], [-11.75, 3.93, 19.03], [-15.31, 2.27, 19.03], [-13.53, 3.1, 20.54], [-14.45, 5.37, 20.54], [-12.6, 0.83, 20.54], [0.0, 0.0, 22.06], [-11.75, 3.93, 22.06], [-15.31, 2.27, 22.06], [-13.54, 3.1, 23.57], [-14.46, 5.37, 23.6], [-12.62, 0.83, 23.57], [0.0, 6.2, 25.12], [-11.76, 3.93, 25.07], [-15.3, 2.26, 25.12], [-13.51, 3.1, 26.56], [-14.48, 5.4, 26.75], [-12.54, 0.82, 26.67], [-0.13, 6.2, 28.15], [-11.78, 3.9, 28.09], [-15.27, 2.26, 28.23], [-1.14, 0.66, 49.08], [-7.22, 4.23, 48.93], [-1.92, 2.19, 48.4], [-10.16, 1.21, 48.43], [-12.4, 4.93, 48.64], [-9.52, 2.85, 48.95], [-15.16, 5.71, 48.6], [-4.36, 5.26, 48.53], [-9.49, 5.74, 48.95], [-1.33, 3.95, 48.87], [-5.47, 3.31, 47.97], [-13.46, 0.03, 47.99], [-12.01, 1.43, 48.28], [-3.71, 1.85, 48.14], [-0.67, 5.37, 47.73], [-8.63, 4.32, 47.86], [-1.26, 2.19, 46.75], [-9.43, 1.21, 46.81], [-14.31, 1.86, 47.29], [-5.95, 1.13, 47.04], [-12.33, 3.41, 46.8], [-4.3, 0.03, 47.04], [-15.98, 4.12, 46.52], [-7.83, 5.55, 46.48], [-13.35, 5.48, 46.28], [-2.31, 5.79, 46.79], [-7.5, 3.14, 46.56], [-5.19, 4.72, 46.18], [-7.59, 1.26, 45.93], [-15.63, 2.19, 45.96], [-10.09, 3.86, 46.15], [-16.06, 0.24, 46.1], [-14.29, 3.35, 45.07], [-4.11, 0.77, 44.96], [-14.79, 5.31, 44.89], [-6.64, 4.39, 44.92], [-8.85, 1.79, 44.53], [-6.84, 0.2, 44.48], [-11.86, 2.73, 44.53], [-0.58, 2.26, 44.37], [-6.23, 2.54, 44.52], [-14.4, 1.02, 44.49], [-1.99, 0.3, 44.17], [-9.99, 3.35, 44.24], [-8.31, 4.36, 43.96], [-16.24, 4.94, 43.73], [-13.46, 2.46, 43.46], [-5.35, 1.11, 43.46], [-13.47, 4.9, 43.45], [-5.33, 4.85, 43.47], [-10.69, 4.91, 43.17], [-2.39, 4.34, 42.97], [-8.82, 0.23, 42.78], [-0.7, 3.34, 42.78], [-12.58, 1.0, 42.46], [-4.49, 2.57, 42.45], [-10.01, 2.32, 42.43], [-15.09, 2.75, 42.42], [-3.85, 0.24, 42.39], [-1.72, 1.75, 42.21], [-4.08, 4.44, 42.0], [-12.2, 5.32, 42.0], [-6.58, 0.81, 41.97], [-12.6, 3.33, 41.83], [-10.8, 0.23, 41.03], [-0.57, 3.9, 40.88], [-11.2, 2.21, 40.87], [-3.08, 1.34, 40.87], [-5.45, 4.84, 40.66], [-3.31, 3.33, 40.48], [-8.32, 5.86, 40.45], [-13.37, 5.43, 40.43], [-2.7, 5.66, 40.41], [-10.79, 4.09, 40.41], [-14.59, 3.34, 40.08], [-6.47, 0.23, 40.07], [-4.79, 1.26, 39.9], [-12.72, 1.84, 39.67], [-9.94, 5.55, 39.4], [-1.83, 4.2, 39.4], [-9.95, 1.8, 39.39], [-1.81, 1.75, 39.41], [-7.17, 1.81, 39.12], [-15.1, 1.24, 38.92], [-5.3, 3.33, 38.73], [-13.41, 0.24, 38.72], [-9.06, 4.1, 38.4], [-0.97, 5.67, 38.4], [-6.49, 5.41, 38.37], [-11.57, 5.85, 38.36], [-0.33, 3.33, 38.33], [-14.43, 4.84, 38.15], [-0.56, 1.35, 37.94], [-8.68, 2.22, 37.94], [-3.06, 3.91, 37.92], [-9.08, 0.23, 37.77], [-7.28, 3.33, 36.97], [-13.28, 0.8, 36.83], [-7.68, 5.31, 36.81], [-15.8, 4.44, 36.81], [-1.93, 1.74, 36.6], [-16.02, 0.23, 36.42], [-4.8, 2.76, 36.39], [-9.85, 2.33, 36.37], [-15.41, 2.56, 36.36], [-7.27, 0.99, 36.35], [-11.07, 0.24, 36.02], [-2.95, 3.33, 36.02], [-1.27, 4.36, 35.84], [-9.2, 4.94, 35.61], [-6.42, 2.46, 35.34], [-14.54, 1.11, 35.34], [-6.43, 4.9, 35.33], [-14.53, 4.85, 35.35], [-3.65, 4.91, 35.06], [-11.64, 4.35, 34.95], [-1.69, 0.24, 34.63], [-9.94, 3.36, 34.71], [-5.59, 0.98, 34.31], [-13.69, 2.59, 34.35], [-2.96, 2.32, 34.28], [-8.07, 2.75, 34.38], [-13.04, 0.24, 34.24], [-10.91, 1.76, 34.07], [-13.26, 4.43, 33.91], [-5.12, 5.32, 33.87], [-15.77, 0.83, 33.87], [-5.56, 3.33, 33.72], [-3.87, 0.28, 32.76], [-9.79, 4.07, 32.92], [-4.08, 2.32, 32.72], [-12.26, 1.32, 32.72], [-14.65, 4.9, 32.55], [-12.43, 3.37, 32.39], [-1.3, 5.91, 32.24], [-6.4, 5.33, 32.27], [-11.74, 5.75, 32.2], [-3.75, 4.18, 32.31], [-7.62, 3.36, 32.24], [-15.64, 0.25, 31.85], [-13.96, 1.32, 31.79], [-5.66, 2.12, 31.45], [-2.86, 5.64, 31.09], [-10.85, 4.14, 31.26], [-2.94, 1.79, 31.22], [-10.97, 1.89, 31.24], [-0.19, 2.07, 31.14], [-8.12, 1.14, 31.65], [-14.37, 3.45, 30.78], [-6.35, 0.47, 30.9], [-2.19, 4.07, 30.32], [-10.33, 5.75, 30.03], [-15.56, 5.74, 30.13], [-4.66, 5.92, 30.15], [-9.19, 3.42, 30.54], [-7.41, 0.49, 29.37], [-9.42, 1.33, 30.24], [-1.55, 2.26, 29.88], [-12.24, 3.81, 29.88], [-1.86, 0.36, 29.53]], "largest_force_eV_per_A": 0.056}, "notes_on_the_results": {"warnings": ["Alone, the slab of OsAs₂ has states deep in its gap, as a face that isn't fully reconstructed does. Its bare levels, the dipole and the work may therefore be far from a real surface's, and so may the line-up where the crystals hardly bond.", "The joined cell has rearranged, moving an atom of O in CaTa₄O₁₁ by 2.0 Å, and another search could end elsewhere.", "Alone, the slab of CaTa₄O₁₁ has rearranged, moving an atom of O by 2.0 Å, much as in the joined cell. Its bare levels are that slab's, and the work is measured against it."]}, "run_times": ["structure search with the learned potential PET-MAD and D3 (295 atoms): 953 s on 16 vCPUs (AMD EPYC).", "r²SCAN+rVV10 potentials and edges of a bulk crystal in our DFT code, 2 runs (6 to 32 atoms): 11 to 14 s each on 16 vCPUs (AMD EPYC, Intel Xeon).", "HSE06 band edges of a bulk crystal in our DFT code (6 atoms): 9 s on 16 vCPUs (AMD EPYC).", "HSE06 band edges of a bulk crystal in our DFT code (32 atoms): 20 s on 60 vCPUs (AMD EPYC).", "r²SCAN+rVV10 relaxation of a slab in our DFT code (295 atoms): 2,328 s on 60 vCPUs (Intel Xeon).", "r²SCAN+rVV10 single point of a slab in our DFT code (295 atoms): 508 s on 60 vCPUs (Intel Xeon).", "r²SCAN+rVV10 relaxation of a slab in our DFT code, 2 runs (135 to 160 atoms): 192 to 570 s each on 16 vCPUs (AMD EPYC).", "r²SCAN+rVV10 single point of a slab in our DFT code, 2 runs (135 to 160 atoms): 174 to 349 s each on 16 vCPUs (AMD EPYC, Intel Xeon)."]}